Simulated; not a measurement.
{"formula": "NbTe2", "space_group": "P6_3/mmc", "property": "a calculation that gave no result", "of": {"calculation": "magnetocrystalline anisotropy", "settings": {"functional": "r2SCAN", "self-consistent": false}}, "method": {"name": "magnetocrystalline anisotropy, for the crystal as relaxed in r²SCAN+rVV10", "program": "dft"}, "notes": ["The remaining notes are on the crystal's structure and ground state.", "r²SCAN+rVV10 can give a metal moments that are too large, or that the real one lacks, and can choose the wrong order."], "caution": "The crystal's structure or ground state is in some doubt; see the notes after the results.", "structure": {"cell": {"a": 3.712, "c": 13.801}, "sites": [["Nb", "2b", 0, 0, 0.25], ["Te", "4f", "1/3", "2/3", 0.1185]], "relaxed_in": "r²SCAN+rVV10", "starting_structure": "a guess, made by putting other elements into a known structure and scaling its cell"}, "ground_state": {"method": "r²SCAN+rVV10", "program": "dft", "energy_above_hull_meV_per_atom": 0, "magnetic_order": "antiferromagnetic", "kind_of_order_is_decided_in_this_method": false}, "notes_on_the_results": {"notes": ["The anisotropy is not settled, since the spins' response to spin–orbit coupling could not be solved.", "The remaining notes are on the crystal's structure and ground state.", "The magnetic order is undecided, since the lowest states are too close to rank with confidence."]}, "run_times": {"this_calculation": ["r²SCAN single point with force-theorem magnetic anisotropy, stopped by an error (6 atoms, 300 k-points, spin-polarised): 34 s on 16 vCPUs (AMD EPYC)."]}}